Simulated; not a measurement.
{"film": "amorphous In–Ga oxide (In:Ga = 1:5)", "defect": "one H in an oxygen vacancy", "series": "Single H atoms in oxygen vacancies in amorphous In–Ga oxide (In:Ga = 1:5), from site to site", "method": "Plane-wave PAW DFT in our DFT code, at the one k-point (¼, ¼, ¼) and at the film's own fixed lattice. r²SCAN found the structures, with the middle of a smooth cutoff at 330 eV in the searches and then at 540 eV. HSE06, DD-PBE0 and HISS are single points at those structures, at 510 eV. DD-PBE0 has 1/ε∞ = 0.298 of exact exchange, by the film's calculated ε∞, and HISS is a double range-separated hybrid. An even number of electrons was relaxed without spin, and then tested for a lower magnetic state in r²SCAN, but in the hybrids only at saddles with a narrow gap. \"HSE06, relaxed\" is no single point, but has each structure converged again in HSE06. At each charge DFT relaxed starting structures about the site, and for a full shell that stayed there a learned potential proposed more. The lowest form at the site was taken, which needn't be the lowest in the cell. Where hops were searched, it then settled, step by step, into any lower minimum that it reaches with its electrons kept, either over less than 0.2 eV or, if that minimum is no hop away, by a way no higher than its lowest hop. Values are for the settled form unless they say otherwise. Only forms with the H on metal were searched, and a hydroxyl beside trapped electrons may lie lower. Further electrons count as the defect's if a metal within 4.2 Å of the H has a good share of them, so their trap may be a new bond beside it. Some starts at −1 moved metals or an O by 1 to 3 Å to make room for one, and how fast such a form arises is unknown. The learned potential followed up only the first round of those starts, and only where that gave a new or lower form. A hop moves an O or H by over 1.5 Å to another site, or changes what an H is bonded to. It keeps any trapped electrons at every minimum and saddle on its way, and in r²SCAN has a barrier back of at least 0.15 eV. Its barrier is r²SCAN's highest saddle over the start, with no zero-point energy or correction for images. Where it has several, those within 0.1 eV of that one were tested too, and some lower ones, as where its prefactor is large. Its rate adds the waiting time over any of them that lengthens the wait by a quarter or more in some method. An untested one may still be the slowest. A rate is along that one way, and counts no time in any minimum but the start. A hop's end may fall further. A single hop may be undone, so these aren't the activation energies of diffusion. Climbing-image nudged elastic bands (NEBs) ran towards the likeliest neighbouring minima. A saddle was sought at each hump, and any that converged was relaxed down both sides, until saddles, or NEBs with no hump, joined the two ends, or a few rounds had run. The lowest hops found are given, with each sort of end in turn. Rates are from harmonic transition-state theory with quantum modes and no thermal expansion, times Skodje and Truhlar's tunnelling factor for a parabolic barrier. A prefactor is one saddle's rate divided by exp(−barrier/kT), so it includes the zero-point energy, which the barrier leaves out. Every method's rate has r²SCAN's prefactor, in which any other mode within 15 cm⁻¹ of zero counts as 15. The modes are the whole cell's, at the lower cutoff. Structures and charges are r²SCAN's. In, Ga and Zn count as bonded to O within 2.65, 2.35 and 2.5 Å, and to H within 2.45, 2.2 and 2.25. A bond to O is broken or made if it passes that by 0.15 Å on both sides. Coordinates are in Å from the O, the vacant site, the H or the middle of two H.", "film's_making": "The film is modelled by 8 cubic, periodic and stoichiometric cells of 180 atoms, with no surface and no hydrogen of their own. A learned potential cooled each from a melt, at 10 K/ps from 1,900 to 700 K, at no pressure. r²SCAN relaxed the cells to zero pressure, though a cube keeps a shear stress of about 1 GPa, and aged them: it put a vacancy (neutral, and +2) or a proton at each O, or a hydride beside each metal atom, relaxed, undid that and relaxed again, and kept any form that was over 0.04 eV lower with no O–O or metal–metal bond. A wider search can still find lower ones. A sputtered or ALD film isn't made so, and its structure may differ.", "known_errors": "At 34 sites r²SCAN's search was repeated with twice the effort and another seed. Of their 50 lowest barriers, 37 stayed within 0.05 eV. The rest moved by a median of 24%, and three several-fold, mostly as the defect began in another form. At the full cutoff and with opposite finite differences, 12 hops' r²SCAN prefactors moved by 0.08 of a decade (root mean square; 20%), but the harmonic approximation itself wasn't tested. Converged again in cells eight times as large, in r²SCAN at the lower cutoff, 61 barriers moved by 0.10 eV (root mean square; 12% of their mean), and most where the defect rearranges the film widely. Nine more had saddles whose filled level lay over r²SCAN's conduction edge or within 0.3 eV of it, and at least four of those ionised. Even with their electrons kept at the defect, the nine fell by 25% on average (17% in HSE06 at those structures), and two by over 75%. At the same structures, 31 r²SCAN barriers differed in VASP by 0.05 eV (root mean square; 6%). Against the RPA at the same structures, 36 barriers of defects with H were on average 12% lower in r²SCAN, and 7 to 8% in HSE06 and DD-PBE0, while HISS's scattered by 12%. For 24 of bare vacancies, the root mean square difference was 5% in HSE06 and DD-PBE0, 10% in r²SCAN and 14% in HISS.", "lab_check": "We found no measured barrier or rate that is known to be this defect's, so these values are unchecked. Models of films' anneals and transistors' drift that were built on like calculations have missed their tests against measurements.", "cell": {"atoms": "In12 Ga60 O108", "side_Å": 13.13, "film's_density_g/cm³": 5.5}, "site": "cell 6, site 101 (InGa2), an O that was chosen at random, apart from its cell's others", "charges": [{"charge": "+1", "start": {"vacant_O_site_in_the_perfect_film": {"its_metals_(and_how_many_O_each_has)": "Ga at 1.85 Å (4 O), Ga at 1.86 Å (4 O), In at 2.18 Å (6 O)", "Bader_charge_e": -1.3, "electron's_potential_energy_over_the_mean_at_O_eV": 0.35}, "hydrogen_is": "H on metal", "hydrogen": [{"nearest_O_Å": 2.586, "its_metals": "Ga at 1.67 Å (3 O), Ga at 1.76 Å (3 O)", "Bader_charge_e": -0.45}]}, "search": "36 relaxations at neighbouring places, 25 NEBs and 30 saddles", "hops": [{"hop": "H moves among the metals", "saddles_on_the_way": 1, "H_moves_Å": [1.52], "film's_change": {"furthest_move": "O by 1.38 Å", "move_over_0.5_Å": "3 O, 2 Ga and 1 In", "bonds_broken": "2 In–O", "bonds_made": "1 In–O and 2 Ga–O"}, "saddle": {"its_unstable_mode_moves_most": "O", "hydrogen": [{"nearest_O_Å": 2.593, "its_metals": "Ga at 1.67 Å (3 O), In at 2.02 Å (5 O)", "Bader_charge_e": -0.48}], "moving_O's_metals": "Ga at 1.84 Å (3 O), Ga at 1.85 Å (4 O), In at 2.29 Å (6 O)", "atoms_within_3.5_Å_of_the_moving_O_xyz": "O 0.00 0.00 0.00; Ga -0.29 0.35 -1.79; Ga -1.33 -0.89 0.93; In 1.71 -0.69 1.35; O 0.89 1.15 2.01; Ga 0.29 2.37 0.86; H -0.77 1.94 -1.73; O -1.73 -0.67 -2.15; O -0.26 -1.97 2.05; O 2.88 0.38 -0.04; O -2.35 0.42 1.70; O 1.31 0.66 -2.59; O 1.60 -2.60 0.44; O -2.63 -1.88 0.15; Ga 2.87 0.07 -1.86", "imaginary_wavenumber_cm⁻¹": 102}, "end": {"hydrogen_is": "H on metal", "hydrogen": [{"nearest_O_Å": 2.488, "its_metals": "Ga at 1.65 Å (3 O), In at 1.94 Å (5 O)", "Bader_charge_e": -0.47}]}, "end_over_the_start_eV": {"r²SCAN": 0.3, "HSE06": 0.34, "DD-PBE0": 0.37, "HISS": 0.48, "HSE06, relaxed": 0.34}, "barrier_eV": {"r²SCAN": 0.74, "HSE06": 0.75, "DD-PBE0": 0.78, "HISS": 0.86, "HSE06, relaxed": 0.75}, "barrier's_range_across_methods": {"eV": 0.12, "percent_of_their_mean": 16}, "zero-point_change_eV": -0.05, "rates": {"100 °C": {"prefactor_THz": 81.0, "log10_of_the_rate_per_second": {"r²SCAN": 3.9, "HSE06": 3.7, "DD-PBE0": 3.4, "HISS": 2.3, "HSE06, relaxed": 3.7}, "range_in_decades": 1.7, "H's_rate_over_D's": 1.0}, "250 °C": {"prefactor_THz": 68.0, "log10_of_the_rate_per_second": {"r²SCAN": 6.7, "HSE06": 6.6, "DD-PBE0": 6.4, "HISS": 5.5, "HSE06, relaxed": 6.6}, "range_in_decades": 1.2, "H's_rate_over_D's": 1.0}, "400 °C": {"prefactor_THz": 64.0, "log10_of_the_rate_per_second": {"r²SCAN": 8.3, "HSE06": 8.2, "DD-PBE0": 8.0, "HISS": 7.4, "HSE06, relaxed": 8.2}, "range_in_decades": 0.9, "H's_rate_over_D's": 1.0}}}, {"hop": "from H on metal to a hydroxyl", "saddles_on_the_way": 1, "H_moves_Å": [2.09], "film's_change": {"furthest_move": "O by 0.58 Å", "move_over_0.5_Å": "1 O"}, "saddle": {"its_unstable_mode_moves_most": "H", "hydrogen": [{"nearest_O_Å": 1.507, "its_metals": "Ga at 1.93 Å (3 O), Ga at 2.04 Å (3 O)", "Bader_charge_e": -0.04}], "atoms_within_3.5_Å_of_the_moving_H_xyz": "H 0.00 0.00 0.00; O -1.28 0.77 -0.22; Ga 1.49 0.17 1.21; Ga 0.98 -1.68 -0.64; O 0.58 1.31 2.22; Ga -1.52 0.79 -2.10; O -0.30 -2.65 -1.47; O -0.89 -2.01 2.20; O 2.46 -1.14 -1.64; Ga -3.11 0.20 0.71; O -2.89 -1.53 -0.12; O -0.12 1.47 -3.01; Ga -1.90 2.78 0.00; In 1.63 0.39 -2.92; O 1.85 2.25 -1.71; O 3.11 1.12 0.67; O 2.13 -1.14 2.36; Ga -2.06 -2.17 -1.58; O 1.50 -3.01 0.49", "imaginary_wavenumber_cm⁻¹": 1233}, "end": {"hydrogen_is": "a hydroxyl", "hydrogen": [{"nearest_O_Å": 1.054, "next_O_Å": 1.46, "between_those_O_Å": 2.51, "nearest_O's_metals": "Ga at 1.95 Å (4 O), Ga at 2.02 Å (6 O), Ga at 2.21 Å (5 O)", "Bader_charge_e": 0.65}], "trapped_electrons": {"of_the_highest_filled_level": "Ga with 3 O has 21% (and gains 0.57 e), Ga with 3 O has 20% (and gains 0.64 e)", "closest_of_those_metals": "Ga–Ga at 2.46 Å, against 3.18 in the perfect film"}}, "end_over_the_start_eV": {"r²SCAN": -0.57, "HSE06": -0.61, "DD-PBE0": -0.56, "HISS": -0.47, "HSE06, relaxed": -0.61}, "barrier_eV": {"r²SCAN": 0.87, "HSE06": 0.91, "DD-PBE0": 0.98, "HISS": 1.13, "HSE06, relaxed": 0.92}, "barrier's_range_across_methods": {"eV": 0.26, "percent_of_their_mean": 27}, "zero-point_change_eV": -0.1, "rates": {"100 °C": {"prefactor_THz": 420.0, "log10_of_the_rate_per_second": {"r²SCAN": 2.9, "HSE06": 2.3, "DD-PBE0": 1.3, "HISS": -0.6, "HSE06, relaxed": 2.2}, "range_in_decades": 3.5, "H's_rate_over_D's": 4.2}, "250 °C": {"prefactor_THz": 120.0, "log10_of_the_rate_per_second": {"r²SCAN": 5.7, "HSE06": 5.3, "DD-PBE0": 4.6, "HISS": 3.2, "HSE06, relaxed": 5.2}, "range_in_decades": 2.5, "H's_rate_over_D's": 2.3}, "400 °C": {"prefactor_THz": 71.0, "log10_of_the_rate_per_second": {"r²SCAN": 7.3, "HSE06": 7.0, "DD-PBE0": 6.5, "HISS": 5.4, "HSE06, relaxed": 7.0}, "range_in_decades": 1.9, "H's_rate_over_D's": 1.9}}}, {"hop": "from H on metal to a hydroxyl", "saddles_on_the_way": 1, "H_moves_Å": [2.32], "film's_change": {"furthest_move": "Ga by 0.42 Å"}, "saddle": {"its_unstable_mode_moves_most": "H", "hydrogen": [{"nearest_O_Å": 1.427, "next_O_Å": 2.56, "between_those_O_Å": 3.01, "nearest_O's_metals": "Ga at 1.89 Å (4 O), Ga at 1.92 Å (4 O), In at 2.43 Å (6 O)", "its_metals": "Ga at 1.94 Å (3 O), Ga at 1.97 Å (3 O)", "Bader_charge_e": 0.06}], "atoms_within_3.5_Å_of_the_moving_H_xyz": "H 0.00 0.00 0.00; O -0.72 -0.74 0.98; Ga 1.47 1.24 0.19; Ga 0.94 -0.66 -1.60; Ga 0.07 -2.44 0.52; O 2.19 -0.04 1.34; O 1.52 -2.06 -0.56; O 0.51 2.43 1.08; O -1.56 2.08 -1.31; O -0.35 -1.60 -2.46; Ga -0.76 -0.39 2.83; O -2.92 -0.37 -1.22; In -2.91 -1.64 0.45; O -1.37 -3.13 -0.31; Ga -3.15 1.41 -0.40", "imaginary_wavenumber_cm⁻¹": 1306}, "end": {"hydrogen_is": "a hydroxyl", "hydrogen": [{"nearest_O_Å": 0.976, "next_O_Å": 2.65, "between_those_O_Å": 3.41, "nearest_O's_metals": "Ga at 1.93 Å (4 O), Ga at 2.01 Å (4 O), In at 2.47 Å (6 O)", "Bader_charge_e": 0.61}], "trapped_electrons": {"of_the_highest_filled_level": "Ga with 3 O has 18% (and gains 0.61 e), Ga with 3 O has 18% (and gains 0.64 e)", "closest_of_those_metals": "Ga–Ga at 2.46 Å, against 3.18 in the perfect film"}}, "end_over_the_start_eV": {"r²SCAN": 0.48, "HSE06": 0.44, "DD-PBE0": 0.47, "HISS": 0.53, "HSE06, relaxed": 0.44}, "barrier_eV": {"r²SCAN": 1.49, "HSE06": 1.55, "DD-PBE0": 1.62, "HISS": 1.8, "HSE06, relaxed": 1.55}, "barrier's_range_across_methods": {"eV": 0.31, "percent_of_their_mean": 19}, "zero-point_change_eV": -0.09, "rates": {"100 °C": {"prefactor_THz": 670.0, "log10_of_the_rate_per_second": {"r²SCAN": -5.3, "HSE06": -6.0, "DD-PBE0": -7.1, "HISS": -9.4, "HSE06, relaxed": -6.1}, "range_in_decades": 4.1, "H's_rate_over_D's": 4.4}, "250 °C": {"prefactor_THz": 180.0, "log10_of_the_rate_per_second": {"r²SCAN": -0.1, "HSE06": -0.6, "DD-PBE0": -1.4, "HISS": -3.1, "HSE06, relaxed": -0.7}, "range_in_decades": 2.9, "H's_rate_over_D's": 2.3}, "400 °C": {"prefactor_THz": 110.0, "log10_of_the_rate_per_second": {"r²SCAN": 2.9, "HSE06": 2.5, "DD-PBE0": 1.9, "HISS": 0.6, "HSE06, relaxed": 2.4}, "range_in_decades": 2.3, "H's_rate_over_D's": 1.9}}}]}], "note_on_the_runs": "A run of rough relaxations has up to four, with the time of all and the steps of the longest.", "run_times": ["rough r²SCAN relaxations of a search, in our DFT code, 9 runs (180 atoms): 539 to 1,711 s each on 4 vCPUs (AMD EPYC, Intel Xeon).", "rough r²SCAN bands, with their saddles and descents, in our DFT code, 25 runs (180 atoms): 542 to 4,797 s each on 4 vCPUs (AMD EPYC, Intel Xeon).", "r²SCAN saddle search and single point, in our DFT code, 3 runs (180 atoms): 302 to 500 s each on 8 vCPUs (AMD EPYC, Intel Xeon).", "single points in HSE06, DD-PBE0, HISS, with the search for lower states, in our DFT code, 6 runs (180 atoms): 42 to 70 s each on one H100.", "HSE06 saddle search and single point, in our DFT code, 3 runs (180 atoms): 29 to 33 s each on one H100.", "r²SCAN relaxation and single point, in our DFT code, 3 runs (180 atoms): 236 to 705 s each on 8 vCPUs (Intel Xeon).", "HSE06 relaxation and single point, in our DFT code, 3 runs (180 atoms): 29 to 37 s each on one H100.", "the whole cell's rough r²SCAN force constants, by finite differences, in our DFT code, 4 runs (180 atoms): 210 to 231 s each on one H100."]}